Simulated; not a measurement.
{"formula": "PdSiSb", "space_group": "P2_1/c", "property": "Bader charges", "method": {"name": "r²SCAN, with Bader's analysis of the density", "program": "our DFT code", "known_error": "In our tests on over 100 crystals, our DFT code's and VASP's mean charges of an element differed by 0.01 e in the median, and by about 0.3 e at most, in perchlorates, where our DFT code's match a calculation with all the electrons."}, "notes": ["A Bader charge is not an oxidation state: in a salt it's usually smaller, and in an alloy it also counts how the atoms share the space.", "Our own script averages the atoms' charges, and gives any maximum of the density on a bond between two like atoms of a non-metal or metalloid to those atoms.", "Electrons between the atoms, as in an electride, count as an atom's unless the density has a maximum there.", "The values leave out spin–orbit coupling."], "caution": "The crystal's structure or ground state is in some doubt; see the notes after the results.", "values": {"mean_charges_e": {"Pd": -0.72, "Si": 0.52, "Sb": 0.2}, "mean_basin_volumes_Å3": {"Pd": 18.9, "Si": 15.8, "Sb": 24.0}}, "structure": {"cell": {"a": 6.594, "b": 6.392, "c": 6.468, "beta": 120.42}, "sites": [["Pd", "4e", 0.2138, 0.0137, -0.0046], ["Si", "4e", 0.1528, 0.1406, 0.3169], ["Sb", "4e", 0.3371, 0.6219, 0.1787]], "relaxed_in": "r²SCAN", "starting_structure": "a guess, made by putting other elements into a known structure and scaling its cell"}, "ground_state": {"method": "r²SCAN", "program": "our DFT code", "energy_above_hull_meV_per_atom": 90, "magnetic_order": "none"}, "notes_on_the_results": {"notes": ["The remaining notes are on the crystal's structure and ground state.", "Another structure of this formula, one built by analogy with a form of PtSiSb, in space group Pbca, lies 13 meV per atom below the crystal."]}, "run_times": {"this_property": ["Our DFT code, r²SCAN single point with Bader charges (12 atoms, 384 k-points): 28 s on 16 vCPUs (Intel Xeon)."]}}